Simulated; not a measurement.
{"subject": "a clean grain boundary", "material": "NiSi (MnP type)", "boundary": "(101) twin boundary", "method": "Plane-wave PAW DFT in our DFT code, at 0 K, without vibrations or spin–orbit coupling. The cell is a periodic bicrystal of 112 atoms, with two equivalent boundaries about 13 Å apart. r²SCAN relaxed its atoms (to 0.01 eV/Å, from a shaken start in place of the program's test for saddles) and its third vector, with the other two held at r²SCAN's bulk lattice. The boundary's energy is the bicrystal's excess over the perfect crystal, on the same k-points in the plane. The work of separation is the energy to part one boundary into two faces in the same repeat, so it has no plastic work and no larger reconstruction. The faces are as the cut leaves them, and may keep part of the boundary. r²SCAN relaxed the faces on a coarser mesh, and their energy is on the bicrystal's. The values in PBEsol and RPBE are single points on r²SCAN's structures, scaled evenly to each method's own bulk volume. The bicrystal's mesh has 72 k-points, a Gaussian smearing of 0.15 eV is extrapolated to none, and the smooth cutoff's middle is 480 eV in r²SCAN, 450 eV in PBEsol and 450 eV in RPBE. The search for lower electronic states was on for these energies.", "search": "Potentials only proposed the structures. 978 trials, many with annealing, varied the grains' slide and the boundary's number of atoms, in repeats of up to 3 coincidence cells, at the crystal's own composition. Most ran on the learned potential NEP89, and the learned potential PET-MAD ranked the best. The first two searches, which were independent, ended on the same energy. r²SCAN relaxed 4 candidates, and this is the lowest that ended soundly, or the simplest within 0.003 J/m² plus 0.7% of it. The cut is the weakest that the potential found among 102 flat and wavy ones, with the two weakest compared in r²SCAN.", "lab_check": "Our energies of conducting compounds' boundaries have no lab check, as we found no usable measurement.", "our_tests": "These are of samples from all our crystals. Of 62 boundaries searched again, about three times as long and from other seeds, 4 fell by 3 to 5% in energy and no other by over 1%. In 30, grains 1.7 times as thick changed the energy by 1.3% on average (at most 6.5%), and the excess volume by 0.03 Å (10% of its mean). Relaxing 13 again, with no symmetry and the program's own tolerances and test for saddles, left 12 within 0.5%, while one grain of the other transformed. On six, VASP's r²SCAN was within 3% of our DFT code's in the work of separation, and in the energy within 4%, or 0.003 J/m² for a twin of 0.02.", "doubts": ["Its work of separation is an upper bound, as a larger repeat or a further search may find a weaker cut.", "Some of these results are doubtful; see the notes after them."], "geometry": {"relation": "The upper grain is the lower one turned by 180° about the boundary's normal.", "disorientation_deg": 85, "lower_grain's_directions": {"x": "[010]", "y": "[-101]"}, "r²SCAN_lattice_constants_A": [5.111, 3.345, 5.569], "space_group": "Pnma", "in_series": ["twins by 180° about the boundary's normal"]}, "boundary_energy_J_m2": {"r²SCAN": 0.573, "PBEsol": 0.587, "RPBE": 0.516}, "work_of_separation_J_m2": {"r²SCAN": 3.5, "PBEsol": 3.77, "RPBE": 2.78}, "agreement": "The methods agree on the sign of the boundary's energy, and span 12% of r²SCAN's value. The methods agree on the sign of the work of separation, and span 28% of r²SCAN's value.", "r²SCAN_form": {"about": "A bond joins unlike atoms within 2.94 Å, so any between like atoms go uncounted. An atom is disturbed if its nearest shells, of twelve or more atoms, lie, as a root mean square, over a tenth of the shortest bond from their places in either grain. A hole's radius is the distance from its middle to the nearest nucleus. Counts are for one boundary.", "excess_volume_A3_per_A2": 0.15, "repeat_in_coincidence_cells": 2, "repeat's_area_A2": 50.6, "the_boundary's_plane_is": "a glide plane", "disturbed_atoms_per_nm2": 39.6, "net_bonds_missing_per_nm2": 7.9, "bonds_cut_in_separation_per_nm2": 19.8, "shortest_distances_A": {"bicrystal": {"Ni–Ni": 2.54, "Ni–Si": 2.23, "Si–Si": 2.62}, "bulk": {"Ni–Ni": 2.64, "Ni–Si": 2.26, "Si–Si": 2.65}}, "roomiest_hole's_radius_A": {"bicrystal": 2.06, "bulk": 1.93}}, "r²SCAN_sites": {"about": "The 10 most disturbed of the boundary's unlike sites, and then the bulk's.", "columns": ["element", "height_over_the_boundary_A", "in_each_repeat", "bonds", "shortest_bond_A", "mean_bond_A", "voronoi_volume_A3", "bader_charge_e"], "rows": [["Si", 0.3, 2, 7, 2.25, 2.35, 12.1, 0.58], ["Si", 0.21, 2, 5, 2.29, 2.33, 13.5, 0.59], ["Si", 1.82, 4, 5, 2.29, 2.34, 13.4, 0.56], ["Ni", 1.7, 4, 6, 2.25, 2.32, 11.7, -0.62], ["Ni", 1.78, 2, 6, 2.29, 2.33, 11.8, -0.7], ["Ni", 0.34, 4, 5, 2.26, 2.34, 12.2, -0.4], ["Ni", 1.91, 2, 6, 2.24, 2.3, 10.8, -0.81], ["Si", 2.58, 4, 6, 2.26, 2.32, 12.1, 0.55], ["Si", 3.32, 2, 6, 2.23, 2.31, 12.0, 0.56], ["Si", 3.19, 2, 6, 2.31, 2.37, 12.6, 0.47], ["Ni", "bulk", null, 6, 2.26, 2.34, 11.5, -0.53], ["Si", "bulk", null, 6, 2.26, 2.34, 12.3, 0.53]]}, "r²SCAN_other_forms": [{"repeat_in_coincidence_cells": 1, "boundary_energy_J_m2": 0.592, "excess_volume_A3_per_A2": -0.01}, {"repeat_in_coincidence_cells": 1, "boundary_energy_J_m2": 0.602, "excess_volume_A3_per_A2": 0.2}], "r²SCAN_structure": {"about": "The relaxed bicrystal, in Cartesian Å. One boundary lies at z = 13.33, and the other at about 0.", "cell": [[6.689, 0.0, 0.0], [0.0, 7.559, 0.0], [0.0, 0.0, 26.658]], "atoms": ["Si 2.51 5.13 0.21", "Si 5.85 4.46 0.30", "Ni 0.57 6.38 0.34", "Ni 4.45 6.38 0.34", "Ni 0.96 4.14 1.70", "Ni 4.05 4.14 1.70", "Ni 2.51 0.21 1.78", "Si 0.84 1.82 1.82", "Si 4.18 1.82 1.82", "Ni 5.85 0.26 1.91", "Si 0.83 6.30 2.58", "Si 4.18 6.30 2.58", "Si 5.85 4.37 3.19", "Si 2.51 4.40 3.32", "Si 2.51 1.30 3.83", "Si 5.85 1.30 3.89", "Ni 0.83 2.86 4.03", "Ni 4.19 2.86 4.03", "Ni 2.51 6.61 4.13", "Ni 5.85 6.57 4.14", "Ni 4.18 0.65 5.46", "Ni 0.84 0.65 5.46", "Ni 5.85 4.36 5.50", "Ni 2.51 4.36 5.54", "Si 4.18 5.94 5.68", "Si 0.83 5.95 5.69", "Si 4.18 2.85 6.30", "Si 0.83 2.86 6.30", "Si 5.86 0.92 7.03", "Si 2.51 0.93 7.03", "Si 5.85 5.39 7.64", "Si 2.51 5.40 7.65", "Ni 4.18 6.98 7.78", "Ni 0.84 6.98 7.83", "Ni 5.85 3.13 7.87", "Ni 2.51 3.13 7.87", "Ni 0.84 4.77 9.19", "Ni 4.18 4.73 9.20", "Ni 5.86 0.92 9.30", "Ni 2.50 0.92 9.30", "Si 0.84 2.48 9.44", "Si 4.18 2.48 9.50", "Si 4.18 6.94 10.01", "Si 0.84 6.97 10.13", "Si 5.86 5.04 10.74", "Si 2.51 5.04 10.74", "Ni 0.84 3.52 11.42", "Si 5.85 1.96 11.51", "Si 2.51 1.96 11.51", "Ni 4.18 3.56 11.55", "Ni 5.73 7.20 11.63", "Ni 2.64 7.20 11.63", "Ni 2.24 4.95 12.98", "Ni 6.12 4.95 12.98", "Si 0.84 6.87 13.03", "Si 4.18 6.21 13.12", "Si 4.18 2.43 13.54", "Si 0.84 3.10 13.63", "Ni 6.12 1.17 13.67", "Ni 2.24 1.17 13.67", "Ni 5.73 3.42 15.03", "Ni 2.64 3.42 15.03", "Ni 4.18 7.34 15.11", "Si 2.51 5.74 15.15", "Si 5.85 5.74 15.15", "Ni 0.84 7.30 15.24", "Si 2.51 1.26 15.91", "Si 5.86 1.26 15.91", "Si 0.84 3.19 16.52", "Si 4.18 3.16 16.64", "Si 4.18 6.26 17.16", "Si 0.84 6.26 17.21", "Ni 5.86 4.70 17.36", "Ni 2.50 4.70 17.36", "Ni 4.18 0.95 17.46", "Ni 0.84 0.99 17.47", "Ni 2.51 6.91 18.79", "Ni 5.85 6.91 18.79", "Ni 0.84 3.20 18.83", "Ni 4.18 3.20 18.87", "Si 2.51 1.62 19.01", "Si 5.85 1.61 19.02", "Si 2.51 4.71 19.63", "Si 5.86 4.70 19.63", "Si 0.83 6.64 20.36", "Si 4.18 6.63 20.36", "Si 0.83 2.17 20.96", "Si 4.18 2.16 20.98", "Ni 2.51 0.58 21.11", "Ni 5.85 0.58 21.16", "Ni 0.84 4.43 21.20", "Ni 4.18 4.43 21.20", "Ni 5.85 2.79 22.52", "Ni 2.51 2.83 22.52", "Ni 0.83 6.64 22.63", "Ni 4.19 6.64 22.63", "Si 5.85 5.08 22.77", "Si 2.51 5.08 22.83", "Si 2.51 0.62 23.34", "Si 5.85 0.59 23.46", "Si 0.83 2.52 24.07", "Si 4.18 2.52 24.07", "Ni 5.85 4.04 24.75", "Si 0.84 5.60 24.84", "Si 4.18 5.60 24.84", "Ni 2.51 3.99 24.88", "Ni 0.96 0.36 24.96", "Ni 4.05 0.36 24.96", "Ni 4.45 2.61 26.31", "Ni 0.57 2.61 26.31", "Si 5.85 0.68 26.36", "Si 2.51 1.35 26.45"]}, "notes_on_the_results": {"doubts": ["Few or none of the search's random starts led straight to this form, so a lower one may well exist."]}, "run_times": ["search for the boundary's low forms, on the learned potential NEP89 (in LAMMPS) and the learned potential PET-MAD, 2 runs: 463 to 501 s each on 16 vCPUs (AMD EPYC).", "r²SCAN relaxation of the bulk, in our DFT code (8 atoms): 140 s on 16 vCPUs (AMD EPYC).", "r²SCAN relaxation of one form of the boundary, with single points of it and of the perfect crystal, in our DFT code, 4 runs (56 to 112 atoms): 103 to 228 s each on 16 vCPUs (AMD EPYC).", "choice of the supercell (224 atoms): 1 s on 16 vCPUs (Intel Xeon).", "r²SCAN relaxation of the boundary's supercell, in our DFT code, 2 runs (224 atoms): 49 to 97 s each on 32 vCPUs (AMD EPYC).", "search for the weakest cut, on the learned potential PET-MAD (112 atoms): 126 s on 16 vCPUs (AMD EPYC).", "r²SCAN relaxation and single point of the cleaved cell, in our DFT code, 2 runs (112 atoms): 521 to 589 s each on 32 vCPUs (AMD EPYC).", "r²SCAN single points of the bicrystal and the perfect crystal, in our DFT code (112 atoms): 432 s on 32 vCPUs (AMD EPYC).", "PBEsol relaxation of the bulk, in our DFT code (8 atoms): 64 s on 16 vCPUs (AMD EPYC).", "PBEsol single points of the bicrystal and the perfect crystal, in our DFT code (112 atoms): 196 s on 16 vCPUs (AMD EPYC).", "PBEsol single point of the cleaved cell, in our DFT code (112 atoms): 194 s on 32 vCPUs (AMD EPYC).", "RPBE relaxation of the bulk, in our DFT code (8 atoms): 64 s on 16 vCPUs (AMD EPYC).", "RPBE single points of the bicrystal and the perfect crystal, in our DFT code (112 atoms): 317 s on 16 vCPUs (AMD EPYC).", "RPBE single point of the cleaved cell, in our DFT code (112 atoms): 256 s on 32 vCPUs (AMD EPYC).", "r²SCAN single points of the bicrystal and the perfect crystal, in our DFT code, 2 runs (56 to 64 atoms): 388 to 401 s each on 16 vCPUs (AMD EPYC)."]}